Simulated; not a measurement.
{"material": "amorphous As₅₀Ga₅Se₂₃.₄S₂₁.₆", "family": "chalcogenide glasses", "design": {"Ge": 0, "As": 50, "Sb": 0, "Si": 0, "Ga": 5, "chalcogens": {"Se": 52, "S": 48}}, "nominal_atomic_percent": {"As": 50, "Ga": 5, "Se": 23.4, "S": 21.6}, "method": "One small cell of this glass, which a learned potential quenched from the melt. r²SCAN-D3 in the DFT code relaxed the atoms without spin, in a cell whose volume the potential had set, and HSE06 was run on the result. A gap lies between a cell's highest filled and lowest empty levels at Γ. The gap without tail states leaves about four orbitals per hundred atoms out of each band. The formation energy is from the elements' crystals, with no correction. The quench is many orders of magnitude faster than any real melt's, and the glass has no hydrogen or pores, so a deposited film may be denser or lighter. This composition may crystallise or unmix when it is really melted. In tests r²SCAN-D3 lowered the potential's resting cells by 20 to 75 meV/atom, so the potential's structures are approximate.", "check_against_measurements": "None of these values has been checked against measurements.", "atoms_in_the_cell": {"As": 40, "Ga": 4, "S": 17, "Se": 19}, "shows_crystalline_order": false, "formation_energy_ev_per_atom": -0.074, "r2scan_gap_ev": 1.063, "r2scan_gap_without_tail_states_ev": 1.481, "hse06_gap_ev": 1.44, "hse06_gap_without_tail_states_ev": 1.943, "relaxation": {"converged": true, "steps": 22, "energy_change_ev": -3.176, "largest_force_left_ev_per_angstrom": 0.046}, "structure_from_the_learned_potential": {"cubic_cell_side_angstrom": 13.025, "positions_angstrom": {"As": [[10.857, 8.231, 6.896], [6.744, 10.857, 6.022], [8.198, 11.513, 7.965], [5.802, 4.048, 10.579], [11.611, 5.838, 7.088], [3.75, 2.724, 11.323], [1.048, 0.755, 2.69], [12.221, 8.771, 11.412], [1.316, 5.478, 7.162], [8.822, 7.43, 4.242], [7.312, 10.277, 12.447], [1.807, 7.152, 12.442], [4.858, 0.933, 2.983], [11.016, 8.612, 4.447], [2.759, 5.874, 10.536], [4.645, 7.063, 6.218], [9.813, 3.82, 0.705], [0.302, 0.473, 10.712], [10.018, 12.377, 6.518], [1.264, 7.935, 4.808], [0.189, 11.117, 0.624], [5.904, 7.949, 2.479], [5.193, 7.336, 11.424], [11.166, 12.491, 0.379], [2.249, 8.602, 2.612], [2.642, 5.911, 5.153], [7.119, 8.063, 9.994], [1.649, 3.692, 10.337], [2.892, 6.39, 1.529], [3.249, 2.919, 0.734], [11.023, 0.109, 9.853], [6.521, 0.354, 10.826], [1.787, 7.334, 8.738], [5.264, 0.954, 7.24], [2.698, 3.565, 8.107], [8.691, 8.265, 11.908], [7.686, 12.58, 4.459], [2.7, 1.428, 5.351], [5.607, 2.833, 1.516], [9.704, 1.881, 6.715]], "Ga": [[10.262, 4.54, 9.966], [7.925, 4.286, 3.441], [10.612, 1.901, 3.31], [7.834, 5.714, 7.1]], "S": [[10.957, 4.94, 12.114], [8.87, 5.576, 1.783], [8.488, 7.967, 6.58], [7.275, 0.576, 8.548], [6.393, 10.234, 10.374], [11.632, 3.484, 2.018], [11.466, 2.212, 5.411], [11.856, 6.039, 9.279], [5.572, 5.3, 7.212], [1.687, 12.591, 4.497], [12.436, 6.914, 3.955], [7.758, 9.118, 3.104], [8.226, 5.321, 9.342], [8.992, 4.704, 5.428], [3.768, 8.163, 8.005], [8.402, 2.128, 2.848], [5.957, 5.453, 12.375]], "Se": [[11.907, 9.112, 0.731], [4.268, 9.252, 3.701], [1.362, 1.739, 7.344], [6.582, 1.567, 5.333], [7.343, 2.489, 11.528], [4.128, 0.561, 10.388], [3.106, 0.452, 1.191], [6.372, 12.225, 2.438], [10.145, 9.625, 10.56], [12.504, 1.403, 12.751], [1.65, 2.874, 3.711], [4.637, 11.751, 6.638], [5.538, 4.484, 3.223], [0.748, 5.558, 0.826], [11.894, 11.992, 7.941], [5.328, 9.11, 0.339], [10.985, 12.573, 2.754], [0.61, 10.992, 11.256], [10.944, 2.385, 8.865]]}}, "structure_relaxed_by_dft": {"cubic_cell_side_angstrom": 13.025, "positions_angstrom": {"As": [[11.48, 8.552, 6.945], [6.661, 11.045, 6.311], [8.191, 11.821, 8.134], [6.515, 4.014, 10.242], [11.559, 6.265, 7.131], [3.814, 2.763, 11.311], [1.077, 0.272, 2.693], [11.622, 8.591, 11.725], [1.254, 5.296, 7.326], [8.71, 7.561, 4.37], [7.21, 10.237, 12.05], [2.021, 7.144, 12.172], [4.771, 1.008, 3.037], [11.098, 8.59, 4.522], [3.221, 5.826, 10.393], [4.583, 6.574, 5.834], [9.802, 3.891, 0.689], [0.741, 0.72, 10.889], [10.123, 12.561, 6.728], [1.247, 7.571, 4.6], [12.834, 10.891, 0.739], [6.116, 8.324, 2.277], [5.126, 7.1, 11.324], [11.278, 12.794, 0.53], [2.252, 8.203, 2.404], [2.442, 5.449, 5.196], [6.673, 8.014, 9.596], [1.479, 3.125, 10.511], [2.955, 6.127, 1.203], [3.249, 2.743, 0.747], [11.383, 0.623, 10.088], [6.615, 0.322, 10.783], [2.135, 7.244, 8.625], [5.188, 1.212, 7.341], [2.554, 3.298, 8.268], [8.296, 8.045, 11.489], [7.602, 12.7, 4.724], [2.677, 1.426, 5.318], [5.614, 2.847, 1.587], [9.88, 2.09, 6.808]], "Ga": [[10.434, 4.733, 10.019], [7.945, 4.345, 3.406], [10.629, 2.161, 3.401], [7.581, 5.655, 6.854]], "S": [[10.834, 5.181, 12.161], [8.857, 5.623, 1.749], [7.863, 7.871, 6.463], [7.201, 0.845, 8.577], [5.912, 10.111, 10.166], [11.642, 3.612, 2.03], [11.6, 2.352, 5.445], [11.895, 6.314, 9.361], [5.439, 4.95, 7.172], [1.99, 12.426, 4.592], [12.297, 6.705, 3.913], [7.847, 9.429, 3.26], [8.308, 5.173, 9.172], [8.973, 4.689, 5.415], [3.798, 8.066, 7.365], [8.447, 2.153, 2.933], [6.276, 5.308, 12.066]], "Se": [[11.004, 9.346, 0.964], [4.187, 9.06, 3.603], [1.323, 1.485, 7.322], [6.578, 1.727, 5.477], [7.604, 2.329, 11.619], [4.225, 0.451, 10.721], [3.435, 0.348, 1.108], [6.293, 12.218, 2.777], [9.874, 9.438, 10.308], [12.914, 1.577, 13.019], [1.352, 2.501, 3.538], [4.619, 11.958, 7.061], [5.536, 4.558, 3.249], [0.728, 5.64, 0.453], [11.86, 12.148, 8.309], [5.383, 9.861, 0.575], [11.327, 12.844, 2.931], [0.127, 10.464, 11.403], [11.356, 2.718, 8.762]]}}, "run_times": ["a learned potential's quench at 0.5 K/ps in LAMMPS, 4 melts to a run, 4 runs (400 to 401 atoms): 10,432 to 10,639 s each on 4 vCPUs (AMD EPYC).", "a learned potential's quench of 6 small cells in LAMMPS (80 atoms): 323 s on 4 vCPUs (AMD EPYC).", "r²SCAN-D3 relaxation, 6 runs (79 to 80 atoms): 113 to 372 s each on 16 vCPUs (AMD EPYC, Intel Xeon).", "r²SCAN-D3 single point, 6 runs (79 to 80 atoms): 8 to 22 s each on 16 vCPUs (AMD EPYC).", "HSE06 single point, 6 runs (79 to 80 atoms): 31 to 44 s each on 16 vCPUs (AMD EPYC)."]}